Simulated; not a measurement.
{"series": "Adsorption of the hydrides of Ge, As, Se and Br on bare monoclinic HfO₂(-111)", "what_changes": "the element", "about": "These values are gathered from the members' own records, and the series may have further members that aren't given here. A pair of members is compared in the methods that have both. The methods disagree on it if two put it in opposite orders, each by more than any stated margin, and it's otherwise too close to tell if one is within that margin. Signs are counted likewise. A percentage is null where the mean size is within the margin. Agreement between methods doesn't show that they're right.", "quantities": [{"quantity": "adsorption energy, in eV", "methods_and_checks": ["Plane-wave PAW DFT, with one adsorbate in a periodic slab's cell. A learned potential proposed the poses, r²SCAN+rVV10 relaxed the best, and the other functionals took its lowest structure, which they relaxed again on metals and left as it was elsewhere, so another form may be lower in them. Each value is for the lowest structure found in which the adsorbate stays whole, counted from the clean slab and the free adsorbate, and is negative for binding. A member that reacted in every start, or in effect in its lowest structure, is missing. Reactions weren't searched for and no barrier was calculated, so a member with no remark on a lower product may be only metastable too. Members can also differ in their cell, as each one's coverage shows, and unlike surfaces in their slab's thickness and in how fully they're ended."], "members": [{"member": "GeH4", "note": "0.8 per nm²; H partly bonded to the surface's Hf at 2.43 Å; its class is unchecked against measurements", "r²SCAN+rVV10": -0.48, "rev-vdW-DF2": -0.37, "RPBE-D3": -0.36, "HSE06-D3": -0.54, "ωB97M-V": -0.5}, {"member": "AsH3", "note": "0.8 per nm²; As bonded to the surface's Hf at 2.97 Å; its class is unchecked against measurements", "r²SCAN+rVV10": -0.64, "rev-vdW-DF2": -0.53, "RPBE-D3": -0.55, "HSE06-D3": -0.76, "ωB97M-V": -0.67}, {"member": "H2Se", "note": "0.8 per nm²; Se bonded to the surface's Hf at 3.08 Å; the search also met a lower product of a reaction, at -1.97 eV in r²SCAN+rVV10; its class is unchecked against measurements", "r²SCAN+rVV10": -0.7, "rev-vdW-DF2": -0.59, "RPBE-D3": -0.53, "HSE06-D3": -0.76, "ωB97M-V": -0.67}, {"member": "HBr", "note": "0.8 per nm²; Br bonded to the surface's Hf at 3.05 Å; the search also met a lower product of a reaction, at -2.30 eV in r²SCAN+rVV10; its class is unchecked against measurements", "r²SCAN+rVV10": -0.5, "rev-vdW-DF2": -0.41, "RPBE-D3": -0.36, "HSE06-D3": -0.53, "ωB97M-V": -0.51}], "agreement": {"margin": 0.05, "all methods": {"on_each_member's_sign": {"agree": 4, "disagree": 0}, "on_each_pair's_order": {"agree": 4, "disagree": 0, "too_close_to_tell": 2}}, "rev-vdW-DF2 against r²SCAN+rVV10": {"on_each_member's_sign": {"agree": 4, "disagree": 0}, "on_each_pair's_order": {"agree": 5, "disagree": 0, "too_close_to_tell": 1}, "mean_difference": 0.105, "mean_absolute_difference_as_percent_of_the_mean_size": 18.1, "mean_absolute_difference_in_changes_between_members_as_percent_of_their_mean_size": 7.5}, "RPBE-D3 against r²SCAN+rVV10": {"on_each_member's_sign": {"agree": 4, "disagree": 0}, "on_each_pair's_order": {"agree": 4, "disagree": 0, "too_close_to_tell": 2}, "mean_difference": 0.13, "mean_absolute_difference_as_percent_of_the_mean_size": 22.4, "mean_absolute_difference_in_changes_between_members_as_percent_of_their_mean_size": 32.5}, "HSE06-D3 against r²SCAN+rVV10": {"on_each_member's_sign": {"agree": 4, "disagree": 0}, "on_each_pair's_order": {"agree": 4, "disagree": 0, "too_close_to_tell": 2}, "mean_difference": -0.0675, "mean_absolute_difference_as_percent_of_the_mean_size": 11.6, "mean_absolute_difference_in_changes_between_members_as_percent_of_their_mean_size": 33.7}, "ωB97M-V against r²SCAN+rVV10": {"on_each_member's_sign": {"agree": 4, "disagree": 0}, "on_each_pair's_order": {"agree": 4, "disagree": 0, "too_close_to_tell": 2}, "mean_difference": -0.0075, "mean_absolute_difference_as_percent_of_the_mean_size": 3.9, "mean_absolute_difference_in_changes_between_members_as_percent_of_their_mean_size": 23.7}}}]}